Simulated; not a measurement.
{"material": "I4/mmm Sr₂ZnN₂(110) on R-3m KLaTe₂(10-14)", "family": "junctions of semiconductors and insulators", "design": {"substrate": "KLaTe2", "film": "Sr2ZnN2", "fit": 1}, "method": "One abrupt interface between two stoichiometric slabs in vacuum, at 0 K, with the film strained to the substrate. Indices are on the axes of each space group's standard setting. Each crystal was relaxed beforehand in r²SCAN+rVV10 in VASP. The learned potential PET-MAD ranked its faces and endings, and with D3 chose the arrangement, and but for magnetic metals and some other magnets set the film's thinning and inner displacements and each slab's far face, which DFT holds as they are. r²SCAN+rVV10 in our DFT code (PAW, 480 eV, dipole correction) relaxed up to 6 Å on each side of the interface, and the same atoms of each slab alone, for up to three pairs of endings. The values are those of the pair with the highest work of separation less the cost of its two cuts, which is the potential's less what the bare slabs gain in DFT. Band edges are those of the unstrained bulk crystals in HSE06, plus any spin–orbit shift from r²SCAN in VASP, lined up by the atoms' potentials in each slab's middle, and followed to the interface along any field there.", "check_against_measurements": {"summary": "The valence offsets were compared with published measurements on 103 pairs, whatever face was measured, and the conduction offsets on 40, many of them derived from measured gaps. They were 0.91 and 0.93 eV off (root mean square). Half of the valence offsets were within 0.38 eV, but 19 missed by over 1 eV, and the worst by 3.9 eV. Sorted afterwards, those with a face that is said to be made neutral by a partly filled plane, or with a warning of a field, did no better than predicting no change, and those with a gap of over 6 eV were about 1.2 eV off. The work and the dipole are unchecked. About a fifth of the library was added after this comparison: most of its magnets, ordered alloys and semimetals, every crystal of over 24 atoms, and those with Pr, Nd or a noble gas.", "properties": {"valence offset": {"bar": "missed, with a mean error in a change of 0.92 eV, against a bar of 0.35 and 1.76 for predicting no change", "least_change_taken_as_resolved": "0.95 eV"}, "conduction offset": {"bar": "missed, with a mean error in a change of 0.70 eV, against a bar of 0.35 and 1.42 for predicting no change", "least_change_taken_as_resolved": "0.95 eV"}}}, "known_limit": "Our DFT code often warns that a k-mesh, which is shifted off Γ, lacks the crystal's symmetry. For 107 bulk crystals with that warning, the HSE06 gaps were within 0.1 eV of VASP's. Its effect on the slabs is untested.", "warnings": ["Nothing tests how far the two crystals would react in time, or whether this interface could be grown. Other faces, endings or oxygen contents can give very different values."], "substrate": {"formula": "KLaTe2", "space_group": "R-3m", "lattice_lengths_A": [4.692, 4.692, 24.261], "face": "(10-14)", "cells_in_the_ending": 1, "outer_planes_before_relaxing": "KLaTe₂, KLaTe₂ at 3.5 Å", "on_the_relaxed_bare_face": "each element's outermost atom lies at a depth of 0.0 Å for Te, 0.1 Å for K and 0.4 Å for La", "hse06_gap_eV": 1.96, "r2scan_rvv10_gap_without_spin_orbit_coupling_eV": 1.93, "spin_orbit_coupling_included": true, "bare_ionisation_energy_eV": 4.82, "bare_electron_affinity_eV": 2.86}, "film": {"formula": "Sr2ZnN2", "space_group": "I4/mmm", "lattice_lengths_A": [3.841, 3.841, 12.784], "face": "(110)", "cells_in_the_ending": 1, "outer_planes_before_relaxing": "Sr₂ZnN₂, Sr₂ZnN₂ at 2.7 Å", "on_the_relaxed_bare_face": "each element's outermost atom lies at a depth of 0.0 Å for Zn, 0.1 Å for Sr and 0.1 Å for N", "note": "The lattice lengths are the unstrained crystal's, and the bare levels the strained film's.", "hse06_gap_eV": 1.62, "r2scan_rvv10_gap_without_spin_orbit_coupling_eV": 1.08, "spin_orbit_coupling_included": true, "bare_ionisation_energy_eV": 3.79, "bare_electron_affinity_eV": 2.17}, "fit": "4 cells of Sr₂ZnN₂(110) on 3 of KLaTe₂(10-14), with [1-10] along [3-2-1-1], in 137.0 Å² and 252 atoms; the film is strained by +2.1% and −3.4% in the plane and +0.4% along its normal", "values": {"valence_offset_eV": -0.41, "conduction_offset_eV": -0.75, "work_of_separation_J_per_m2": 0.81, "shortest_distance_across_A": 2.44, "interface_dipole_eV": -1.44, "alignment": "staggered (type II), with the lower conduction edge in Sr₂ZnN₂ and the higher valence edge in KLaTe₂"}, "standard_errors": {}, "definitions": {"valence_offset_eV": "The film's valence edge less the substrate's.", "conduction_offset_eV": "The film's conduction edge less the substrate's.", "work_of_separation_J_per_m2": "The energy to part the interface into two relaxed slabs, with the film still strained.", "shortest_distance_across_A": "The shortest distance between an atom of the substrate and one of the film.", "interface_dipole_eV": "How far joining raises the film's levels against the substrate's, from where a common vacuum level puts them."}, "search": ["the learned potential PET-MAD, with D3's dispersion, relaxed 32 placings, and has a work of separation of 0.87 J/m² for this one", "KLaTe₂ ends, before relaxing and in one cell of its face, in KLaTe₂, KLaTe₂ at 3.5 Å", "Sr₂ZnN₂ ends, before relaxing and in one cell of its face, in Sr₂ZnN₂, Sr₂ZnN₂ at 2.7 Å"], "other_endings": [], "bonding": "shortest distance across 2.44 Å (N–La, the film's atom first); contacts within 1.17 times their covalent radii and 0.7 Å of both atoms' shortest: N–La 2.2 per nm² at 2.44–2.53 Å, Zn–La 0.7 per nm² at 3.08 Å, Sr–Te 5.8 per nm² at 3.23–3.72 Å, Zn–K 1.5 per nm² at 3.35–3.60 Å, Sr–K 2.2 per nm² at 3.65–3.84 Å", "structure": {"cell_A": [[4.692, 9.734, 0.0], [-9.383, 9.734, 0.0], [0.0, 0.0, 56.0]], "symbols": "Te K La Te Te K La Te Te K La Te Te K La Te Te K La Te Te K La Te Te K La Te Te K La Te Te K La Te Te K La Te Te K La Te Te K La Te Te K La Te Te K La Te Te K La Te Te K La Te Te K La Te Te K La Te Sr Sr Zn N N Sr Sr Zn N N Sr Sr Zn N N Sr Sr Zn N N Sr Sr Zn N N Sr Sr Zn N N Sr Sr Zn N N Sr Sr Zn N N Sr Sr Zn N N Sr Sr Zn N N Sr Sr Zn N N Sr Sr Zn N N Sr Sr Zn N N Sr Sr Zn N N Sr Sr Zn N N Sr Sr Zn N N Sr Sr Zn N N Sr Sr Zn N N Sr Sr Zn N N Sr Sr Zn N N Sr Sr Zn N N Sr Sr Zn N N Sr Sr Zn N N Sr Sr Zn N N Sr Sr Zn N N Sr Sr Zn N N Sr Sr Zn N N Sr Sr Zn N N Sr Sr Zn N N Sr Sr Zn N N Sr Sr Zn N N Sr Sr Zn N N Sr Sr Zn N N Sr Sr Zn N N Sr Sr Zn N N Sr Sr Zn N N", "substrate_atoms": 72, "positions_from_the_learned_potential_A": [[-4.69, 10.82, 7.06], [-7.03, 8.15, 7.21], [-2.34, 12.9, 7.44], [-4.69, 5.43, 7.37], [-2.35, 13.05, 10.56], [-0.0, 10.41, 10.58], [-4.69, 5.57, 10.59], [-7.04, 7.78, 10.73], [-4.69, 15.32, 13.84], [-2.35, 12.68, 13.97], [-7.04, 7.82, 13.97], [-0.0, 10.05, 14.11], [-7.04, 7.85, 17.21], [-4.69, 5.21, 17.35], [-0.0, 10.08, 17.35], [-2.35, 12.31, 17.48], [-4.68, 10.11, 20.57], [-7.05, 7.44, 20.79], [-2.36, 12.42, 20.82], [-4.67, 4.85, 20.93], [-2.35, 12.48, 24.07], [-4.72, 9.62, 24.01], [-4.93, 14.75, 24.4], [-2.47, 16.87, 24.42], [0.0, 1.09, 7.06], [2.35, 8.15, 7.21], [-7.03, 12.9, 7.44], [-4.69, 15.16, 7.37], [-7.04, 13.05, 10.56], [-4.69, 10.41, 10.58], [-4.69, 15.3, 10.59], [2.34, 7.78, 10.73], [0.0, 5.58, 13.84], [-7.04, 12.68, 13.97], [2.35, 7.82, 13.97], [-4.69, 10.05, 14.11], [2.35, 7.85, 17.21], [-4.69, 14.94, 17.35], [-4.69, 10.08, 17.35], [-7.04, 12.31, 17.48], [-0.0, 0.38, 20.54], [2.31, 7.44, 20.64], [-7.0, 12.38, 20.68], [-4.71, 14.58, 20.9], [-6.97, 12.3, 23.91], [-9.32, 9.78, 23.89], [0.01, 4.78, 24.17], [2.23, 7.18, 23.98], [0.0, 10.82, 7.06], [-2.34, 8.15, 7.21], [-2.34, 3.17, 7.44], [-0.0, 5.43, 7.37], [-2.35, 3.32, 10.56], [-0.0, 0.67, 10.58], [0.0, 5.57, 10.59], [-2.35, 7.78, 10.73], [-4.69, 5.58, 13.84], [-2.35, 2.95, 13.97], [-2.35, 7.82, 13.97], [-0.0, 0.32, 14.11], [-2.35, 7.85, 17.21], [-0.0, 5.21, 17.35], [-0.0, 0.34, 17.35], [-2.35, 2.58, 17.48], [-0.02, 10.14, 20.56], [-2.31, 7.45, 20.6], [-2.37, 2.62, 20.72], [-0.02, 4.76, 20.81], [-2.42, 2.56, 24.06], [-0.08, 9.81, 24.03], [-4.48, 5.09, 24.32], [-2.16, 7.18, 23.93], [-0.14, 12.8, 48.88], [-5.67, 6.42, 48.88], [-4.08, 14.48, 48.94], [-2.38, 13.85, 48.83], [-3.44, 5.37, 48.83], [-3.6, 5.47, 46.19], [-2.22, 13.75, 46.19], [-2.91, 16.91, 46.23], [-5.89, 6.56, 46.22], [0.08, 12.67, 46.23], [-0.09, 12.77, 43.49], [-5.72, 6.45, 43.49], [-6.42, 9.61, 43.49], [-2.36, 13.91, 43.49], [-3.45, 5.31, 43.49], [-3.61, 5.47, 40.76], [-2.2, 13.75, 40.76], [-2.91, 16.91, 40.77], [-5.87, 6.61, 40.76], [0.07, 12.62, 40.77], [-0.09, 12.77, 38.04], [-5.72, 6.45, 38.04], [-4.08, 14.47, 38.04], [-2.36, 13.91, 38.04], [-3.45, 5.31, 38.04], [-3.61, 5.47, 35.31], [-2.2, 13.75, 35.31], [-2.91, 16.91, 35.31], [-5.87, 6.61, 35.31], [0.07, 12.62, 35.31], [-0.09, 12.77, 32.59], [-5.72, 6.45, 32.59], [-4.08, 14.47, 32.59], [-2.36, 13.91, 32.59], [-3.45, 5.31, 32.59], [-3.64, 5.46, 29.92], [-2.21, 13.72, 29.99], [-2.91, 16.91, 29.89], [-5.88, 6.6, 29.94], [0.09, 12.66, 29.85], [-0.27, 12.67, 27.18], [-5.85, 6.5, 27.34], [-4.01, 14.45, 27.28], [-2.34, 13.91, 27.53], [-3.79, 5.22, 26.6], [-4.84, 17.67, 48.88], [-0.98, 1.56, 48.88], [0.61, 9.61, 48.94], [2.31, 8.98, 48.83], [-8.13, 10.24, 48.83], [-8.29, 10.34, 46.19], [2.48, 8.89, 46.19], [1.78, 12.05, 46.23], [-1.2, 1.69, 46.22], [-4.62, 17.54, 46.23], [-4.78, 17.63, 43.49], [-1.03, 1.58, 43.49], [-1.73, 4.74, 43.49], [2.34, 9.04, 43.49], [-8.14, 10.18, 43.49], [-8.3, 10.33, 40.76], [2.49, 8.88, 40.76], [1.79, 12.04, 40.77], [-1.18, 1.74, 40.76], [-4.62, 17.48, 40.77], [-4.78, 17.63, 38.04], [-1.03, 1.58, 38.04], [0.61, 9.61, 38.04], [2.34, 9.04, 38.04], [-8.14, 10.18, 38.04], [-8.3, 10.33, 35.31], [2.49, 8.88, 35.31], [1.79, 12.04, 35.31], [-1.18, 1.74, 35.31], [-4.62, 17.48, 35.31], [-4.78, 17.63, 32.59], [-1.03, 1.58, 32.59], [0.61, 9.61, 32.59], [2.34, 9.04, 32.59], [-8.14, 10.18, 32.59], [-8.31, 10.36, 29.82], [2.5, 8.89, 29.9], [1.8, 12.07, 29.84], [-1.16, 1.79, 29.82], [-4.63, 17.49, 29.78], [-4.79, 17.75, 27.07], [-1.14, 1.57, 27.14], [0.6, 9.61, 27.27], [2.33, 9.08, 27.37], [-8.27, 10.31, 27.21], [-2.49, 7.93, 48.88], [-3.32, 11.29, 48.88], [-6.43, 9.61, 48.94], [-4.73, 8.98, 48.83], [-1.1, 10.24, 48.83], [-1.25, 10.34, 46.19], [-4.56, 8.89, 46.19], [-5.25, 12.05, 46.23], [-3.55, 11.42, 46.22], [-2.27, 7.8, 46.23], [-2.44, 7.9, 43.49], [-3.37, 11.31, 43.49], [-4.08, 14.47, 43.49], [-4.7, 9.04, 43.49], [-1.1, 10.18, 43.49], [-1.26, 10.33, 40.76], [-4.54, 8.88, 40.76], [-5.25, 12.04, 40.77], [-3.53, 11.48, 40.76], [-2.28, 7.75, 40.77], [-2.44, 7.9, 38.04], [-3.37, 11.31, 38.04], [-6.42, 9.61, 38.04], [-4.7, 9.04, 38.04], [-1.1, 10.18, 38.04], [-1.26, 10.33, 35.31], [-4.54, 8.88, 35.31], [-5.25, 12.04, 35.31], [-3.53, 11.48, 35.31], [-2.28, 7.75, 35.31], [-2.44, 7.9, 32.59], [-3.37, 11.31, 32.59], [-6.42, 9.61, 32.59], [-4.7, 9.04, 32.59], [-1.1, 10.18, 32.59], [-1.29, 10.31, 29.9], [-4.57, 8.91, 29.88], [-5.28, 12.07, 29.81], [-3.58, 11.43, 29.9], [-2.3, 7.71, 29.79], [-2.55, 8.01, 27.09], [-3.36, 11.33, 27.16], [-6.53, 9.69, 27.08], [-4.79, 9.12, 27.24], [-1.13, 10.17, 27.3], [-7.18, 12.8, 48.88], [1.37, 6.42, 48.88], [-1.74, 4.75, 48.94], [-0.03, 4.12, 48.83], [-5.79, 15.11, 48.83], [-5.95, 15.2, 46.19], [0.13, 4.02, 46.19], [-0.56, 7.18, 46.23], [1.15, 6.56, 46.22], [-6.96, 12.67, 46.23], [-7.13, 12.77, 43.49], [1.32, 6.45, 43.49], [0.61, 9.61, 43.49], [-0.01, 4.18, 43.49], [-5.8, 15.05, 43.49], [-5.96, 15.2, 40.76], [0.15, 4.01, 40.76], [-0.56, 7.17, 40.77], [1.16, 6.61, 40.76], [-6.97, 12.62, 40.77], [-7.13, 12.77, 38.04], [1.32, 6.45, 38.04], [-1.73, 4.74, 38.04], [-0.01, 4.18, 38.04], [-5.8, 15.05, 38.04], [-5.96, 15.2, 35.31], [0.15, 4.01, 35.31], [-0.56, 7.17, 35.31], [1.16, 6.61, 35.31], [-6.97, 12.62, 35.31], [-7.13, 12.77, 32.59], [1.32, 6.45, 32.59], [-1.73, 4.74, 32.59], [-0.01, 4.18, 32.59], [-5.8, 15.05, 32.59], [-5.95, 15.2, 29.91], [0.12, 4.06, 29.93], [-0.56, 7.15, 29.77], [1.16, 6.53, 29.79], [-6.99, 12.74, 29.76], [-7.31, 12.8, 27.1], [1.47, 6.59, 27.11], [-1.98, 4.83, 26.62], [-0.14, 4.49, 26.52], [-5.68, 14.96, 26.72]], "relaxed_positions_A": [[-4.69, 10.82, 7.06], [-7.03, 8.15, 7.21], [-2.34, 12.9, 7.44], [-4.69, 5.43, 7.37], [-2.35, 13.05, 10.56], [-0.0, 10.41, 10.58], [-4.69, 5.57, 10.59], [-7.04, 7.78, 10.73], [-4.69, 15.32, 13.84], [-2.35, 12.68, 13.97], [-7.04, 7.82, 13.97], [0.0, 10.05, 14.11], [-7.04, 7.85, 17.21], [-4.69, 5.21, 17.35], [0.0, 10.08, 17.35], [-2.35, 12.31, 17.48], [-4.68, 10.11, 20.58], [-7.05, 7.45, 20.77], [-2.36, 12.4, 20.79], [-4.67, 4.85, 20.96], [-2.34, 12.48, 24.07], [-4.71, 9.61, 23.99], [-4.91, 14.73, 24.36], [-2.47, 16.88, 24.43], [0.0, 1.09, 7.06], [2.35, 8.15, 7.21], [-7.03, 12.9, 7.44], [-4.69, 15.16, 7.37], [-7.04, 13.05, 10.56], [-4.69, 10.41, 10.58], [-4.69, 15.3, 10.59], [2.34, 7.78, 10.73], [0.0, 5.58, 13.84], [-7.04, 12.68, 13.97], [2.35, 7.82, 13.97], [-4.69, 10.05, 14.11], [2.35, 7.85, 17.21], [-4.69, 14.94, 17.35], [-4.69, 10.08, 17.35], [-7.04, 12.31, 17.48], [-0.0, 0.38, 20.55], [2.31, 7.44, 20.63], [-7.0, 12.37, 20.67], [-4.71, 14.59, 20.93], [-6.97, 12.27, 23.92], [-9.33, 9.76, 23.86], [0.01, 4.76, 24.16], [2.24, 7.18, 23.99], [0.0, 10.82, 7.06], [-2.34, 8.15, 7.21], [-2.34, 3.17, 7.44], [-0.0, 5.43, 7.37], [-2.35, 3.32, 10.56], [-0.0, 0.67, 10.58], [0.0, 5.57, 10.59], [-2.35, 7.78, 10.73], [-4.69, 5.58, 13.84], [-2.35, 2.95, 13.97], [-2.35, 7.82, 13.97], [0.0, 0.32, 14.11], [-2.35, 7.85, 17.21], [0.0, 5.21, 17.35], [0.0, 0.34, 17.35], [-2.35, 2.58, 17.48], [-0.02, 10.14, 20.57], [-2.31, 7.45, 20.6], [-2.37, 2.61, 20.7], [-0.02, 4.76, 20.84], [-2.43, 2.55, 24.1], [-0.08, 9.81, 24.01], [-4.48, 5.09, 24.3], [-2.14, 7.18, 23.95], [-0.15, 12.8, 48.89], [-5.68, 6.43, 48.89], [-4.09, 14.48, 48.95], [-2.39, 13.85, 48.84], [-3.45, 5.37, 48.84], [-3.61, 5.47, 46.2], [-2.22, 13.75, 46.2], [-2.91, 16.91, 46.24], [-5.9, 6.56, 46.24], [0.07, 12.67, 46.24], [-0.1, 12.77, 43.5], [-5.72, 6.45, 43.5], [-6.43, 9.61, 43.5], [-2.36, 13.91, 43.5], [-3.46, 5.32, 43.5], [-3.62, 5.47, 40.78], [-2.21, 13.75, 40.78], [-2.91, 16.91, 40.78], [-5.88, 6.61, 40.78], [0.06, 12.62, 40.78], [-0.1, 12.77, 38.05], [-5.72, 6.45, 38.05], [-4.09, 14.47, 38.05], [-2.36, 13.91, 38.05], [-3.46, 5.32, 38.05], [-3.62, 5.47, 35.32], [-2.21, 13.75, 35.33], [-2.91, 16.91, 35.33], [-5.88, 6.61, 35.32], [0.06, 12.62, 35.33], [-0.1, 12.77, 32.6], [-5.72, 6.45, 32.6], [-4.09, 14.47, 32.6], [-2.36, 13.91, 32.6], [-3.46, 5.32, 32.6], [-3.64, 5.45, 29.89], [-2.21, 13.71, 29.99], [-2.91, 16.9, 29.91], [-5.88, 6.58, 29.97], [0.09, 12.66, 29.88], [-0.27, 12.66, 27.16], [-5.86, 6.49, 27.34], [-4.01, 14.45, 27.29], [-2.34, 13.89, 27.56], [-3.78, 5.23, 26.64], [-4.84, 17.67, 48.89], [-0.99, 1.56, 48.89], [0.6, 9.61, 48.95], [2.31, 8.98, 48.84], [-8.14, 10.24, 48.84], [-8.3, 10.34, 46.2], [2.47, 8.89, 46.2], [1.78, 12.05, 46.24], [-1.21, 1.69, 46.24], [-4.62, 17.54, 46.24], [-4.79, 17.63, 43.5], [-1.03, 1.58, 43.5], [-1.74, 4.74, 43.5], [2.33, 9.04, 43.5], [-8.15, 10.18, 43.5], [-8.31, 10.33, 40.78], [2.49, 8.88, 40.78], [1.78, 12.04, 40.78], [-1.19, 1.74, 40.78], [-4.63, 17.48, 40.78], [-4.79, 17.63, 38.05], [-1.03, 1.58, 38.05], [0.61, 9.61, 38.05], [2.33, 9.04, 38.05], [-8.15, 10.18, 38.05], [-8.31, 10.33, 35.32], [2.49, 8.88, 35.33], [1.78, 12.04, 35.33], [-1.19, 1.74, 35.32], [-4.63, 17.48, 35.33], [-4.79, 17.63, 32.6], [-1.03, 1.58, 32.6], [0.61, 9.61, 32.6], [2.33, 9.04, 32.6], [-8.15, 10.18, 32.6], [-8.3, 10.35, 29.83], [2.5, 8.89, 29.9], [1.8, 12.06, 29.86], [-1.16, 1.78, 29.84], [-4.62, 17.49, 29.82], [-4.79, 17.74, 27.06], [-1.13, 1.57, 27.12], [0.6, 9.6, 27.29], [2.33, 9.07, 27.4], [-8.26, 10.29, 27.24], [-2.5, 7.94, 48.89], [-3.33, 11.29, 48.89], [-6.44, 9.61, 48.95], [-4.73, 8.98, 48.84], [-1.1, 10.24, 48.84], [-1.26, 10.34, 46.2], [-4.57, 8.89, 46.2], [-5.26, 12.05, 46.24], [-3.55, 11.43, 46.24], [-2.28, 7.8, 46.24], [-2.44, 7.9, 43.5], [-3.38, 11.32, 43.5], [-4.09, 14.47, 43.5], [-4.71, 9.04, 43.5], [-1.11, 10.18, 43.5], [-1.27, 10.33, 40.78], [-4.55, 8.88, 40.78], [-5.26, 12.04, 40.78], [-3.54, 11.48, 40.78], [-2.28, 7.75, 40.78], [-2.44, 7.9, 38.05], [-3.38, 11.32, 38.05], [-6.43, 9.61, 38.05], [-4.71, 9.04, 38.05], [-1.11, 10.18, 38.05], [-1.27, 10.33, 35.32], [-4.55, 8.88, 35.33], [-5.26, 12.04, 35.33], [-3.54, 11.48, 35.32], [-2.28, 7.75, 35.33], [-2.44, 7.9, 32.6], [-3.38, 11.32, 32.6], [-6.43, 9.61, 32.6], [-4.71, 9.04, 32.6], [-1.11, 10.18, 32.6], [-1.29, 10.31, 29.89], [-4.57, 8.91, 29.88], [-5.29, 12.07, 29.84], [-3.59, 11.42, 29.93], [-2.29, 7.7, 29.83], [-2.55, 7.99, 27.08], [-3.36, 11.32, 27.15], [-6.52, 9.68, 27.1], [-4.78, 9.11, 27.27], [-1.13, 10.16, 27.32], [-7.19, 12.8, 48.89], [1.36, 6.43, 48.89], [-1.74, 4.75, 48.95], [-0.04, 4.12, 48.84], [-5.79, 15.11, 48.84], [-5.95, 15.2, 46.2], [0.12, 4.02, 46.2], [-0.57, 7.18, 46.24], [1.14, 6.56, 46.24], [-6.97, 12.67, 46.24], [-7.14, 12.77, 43.5], [1.31, 6.45, 43.5], [0.61, 9.61, 43.5], [-0.02, 4.18, 43.5], [-5.8, 15.05, 43.5], [-5.96, 15.2, 40.78], [0.14, 4.02, 40.78], [-0.57, 7.17, 40.78], [1.16, 6.61, 40.78], [-6.98, 12.62, 40.78], [-7.14, 12.77, 38.05], [1.31, 6.45, 38.05], [-1.74, 4.74, 38.05], [-0.02, 4.18, 38.05], [-5.8, 15.05, 38.05], [-5.96, 15.2, 35.32], [0.14, 4.02, 35.33], [-0.57, 7.17, 35.33], [1.16, 6.61, 35.32], [-6.98, 12.62, 35.33], [-7.14, 12.77, 32.6], [1.31, 6.45, 32.6], [-1.74, 4.74, 32.6], [-0.02, 4.18, 32.6], [-5.8, 15.05, 32.6], [-5.94, 15.2, 29.89], [0.12, 4.06, 29.91], [-0.56, 7.15, 29.8], [1.16, 6.52, 29.82], [-6.99, 12.74, 29.8], [-7.3, 12.79, 27.1], [1.47, 6.57, 27.1], [-1.97, 4.81, 26.63], [-0.14, 4.46, 26.57], [-5.68, 14.96, 26.76]], "largest_force_eV_per_A": 0.052}, "run_times": ["structure search with the learned potential PET-MAD and D3 (252 atoms): 435 s on 16 vCPUs (AMD EPYC).", "r²SCAN+rVV10 potentials and edges of a bulk crystal in our DFT code, 2 runs (4 to 5 atoms): 4 to 5 s each on 16 vCPUs (AMD EPYC).", "HSE06 band edges of a bulk crystal in our DFT code, 2 runs (4 to 5 atoms): 6 to 9 s each on 16 vCPUs (AMD EPYC).", "r²SCAN+rVV10 relaxation of a slab in our DFT code, 3 runs (72 to 252 atoms): 80 to 1,590 s each on 16 vCPUs (AMD EPYC, Intel Xeon).", "r²SCAN+rVV10 single point of a slab in our DFT code, 3 runs (72 to 252 atoms): 70 to 517 s each on 16 vCPUs (AMD EPYC, Intel Xeon)."]}